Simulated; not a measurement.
{"series": "Wet etching by H₂F₃⁻, with 3 further water molecules: Si(NH₂)₃ bound to SiH₃ through a bridge", "what_changes": "the bridge", "about": "These values are gathered from the members' own records, and the series may have further members that aren't given here. A pair of members is compared in the methods that have both. The methods disagree on it if two put it in opposite orders, each by more than any stated margin, and it's otherwise too close to tell if one is within that margin. Signs are counted likewise. A percentage is null where the mean size is within the margin. Agreement between methods doesn't show that they're right.", "quantities": [{"quantity": "the free-energy barrier at 25 °C, in kJ/mol, as the largest rise from the separate reactants, their complex or an intermediate", "methods_and_checks": ["Each cluster is a free molecule, whose name gives the bond that breaks after a dash, or as atoms 1 and 2 of its SMILES, and one step's rate isn't a film's etch rate. The functionals' values are def2-TZVPD single points by PySCF 2.15.1, in SMD water unless another continuum is named, on B3LYP-D4's structures, which a learned potential proposed, and with B3LYP-D4's vibrations. Any CCSD(T) is Psi4 1.11's DLPNO, with MP2's correction to the basis limit and ωB97M-V's solvation. The separate reactants are the cluster alone, and the etchant with its waters, each at 1 mol/L but for water, which is pure. Every method's barrier is along the path whose top is the lowest found by ωB97M-V, though it may start from a minimum beside that path, and every method's highest free energy is on that same path, which needn't be the lowest by the other methods. These calculations missed their check against measurements. ωB97M-V's barriers are 13 kJ/mol (17%) off on average for molecules in water, and order 49 of 53 clearly different pairs rightly, but its differences are about as far off as the measured ones are large. Against films' etch rates it's 27 kJ/mol (30%) off for Si, Ge and their compounds, and 44 (54%) too low for metals' oxides. It orders only 24 of 35 clear pairs of films rightly, and wrongly makes nitride faster than silica in dilute HF, and Ge slower than Si in H₂O₂."]}, {"quantity": "the path's highest free energy above the separate reactants at 25 °C, in kJ/mol", "methods_and_checks": ["Each cluster is a free molecule, whose name gives the bond that breaks after a dash, or as atoms 1 and 2 of its SMILES, and one step's rate isn't a film's etch rate. The functionals' values are def2-TZVPD single points by PySCF 2.15.1, in SMD water unless another continuum is named, on B3LYP-D4's structures, which a learned potential proposed, and with B3LYP-D4's vibrations. Any CCSD(T) is Psi4 1.11's DLPNO, with MP2's correction to the basis limit and ωB97M-V's solvation. The separate reactants are the cluster alone, and the etchant with its waters, each at 1 mol/L but for water, which is pure. Every method's barrier is along the path whose top is the lowest found by ωB97M-V, though it may start from a minimum beside that path, and every method's highest free energy is on that same path, which needn't be the lowest by the other methods. These calculations missed their check against measurements. ωB97M-V's barriers are 13 kJ/mol (17%) off on average for molecules in water, and order 49 of 53 clearly different pairs rightly, but its differences are about as far off as the measured ones are large. Against films' etch rates it's 27 kJ/mol (30%) off for Si, Ge and their compounds, and 44 (54%) too low for metals' oxides. It orders only 24 of 35 clear pairs of films rightly, and wrongly makes nitride faster than silica in dilute HF, and Ge slower than Si in H₂O₂."], "members": [{"member": "Si(NH₂)₃–OSiH₃", "ωB97M-V": 21.0, "PBE0-D3(BJ)": 24.2, "r²SCAN-D4": 15.7, "LC-ωPBE-D3(BJ)": 21.7, "ωB97M-V in C-PCM": 41.4}, {"member": "Si(NH₂)₃–N(SiH₃)₂", "ωB97M-V": 19.2, "PBE0-D3(BJ)": 27.6, "r²SCAN-D4": 16.9, "LC-ωPBE-D3(BJ)": 23.0, "ωB97M-V in C-PCM": 40.3}], "agreement": {"margin": 4.0, "all methods": {"on_each_member's_sign": {"agree": 2, "disagree": 0}, "on_each_pair's_order": {"agree": 0, "disagree": 0, "too_close_to_tell": 1}}, "PBE0-D3(BJ) against ωB97M-V": {"on_each_member's_sign": {"agree": 2, "disagree": 0}, "on_each_pair's_order": {"agree": 0, "disagree": 0, "too_close_to_tell": 1}, "mean_difference": 5.8, "mean_absolute_difference_as_percent_of_the_mean_size": 28.9, "mean_absolute_difference_in_changes_between_members_as_percent_of_their_mean_size": null}, "r²SCAN-D4 against ωB97M-V": {"on_each_member's_sign": {"agree": 2, "disagree": 0}, "on_each_pair's_order": {"agree": 0, "disagree": 0, "too_close_to_tell": 1}, "mean_difference": -3.8, "mean_absolute_difference_as_percent_of_the_mean_size": 18.9, "mean_absolute_difference_in_changes_between_members_as_percent_of_their_mean_size": null}, "LC-ωPBE-D3(BJ) against ωB97M-V": {"on_each_member's_sign": {"agree": 2, "disagree": 0}, "on_each_pair's_order": {"agree": 0, "disagree": 0, "too_close_to_tell": 1}, "mean_difference": 2.25, "mean_absolute_difference_as_percent_of_the_mean_size": 11.2, "mean_absolute_difference_in_changes_between_members_as_percent_of_their_mean_size": null}, "ωB97M-V in C-PCM against ωB97M-V": {"on_each_member's_sign": {"agree": 2, "disagree": 0}, "on_each_pair's_order": {"agree": 0, "disagree": 0, "too_close_to_tell": 1}, "mean_difference": 20.8, "mean_absolute_difference_as_percent_of_the_mean_size": 103.2, "mean_absolute_difference_in_changes_between_members_as_percent_of_their_mean_size": null}}}]}